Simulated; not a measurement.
{"material": "R-3m Bi₄Se₃(0001) on Pbam Ca₂SnO₄(010)", "family": "metals on semiconductors and insulators", "design": {"substrate": "Ca2SnO4", "film": "Bi4Se3", "fit": 1}, "method": "One abrupt interface between two stoichiometric slabs in vacuum, at 0 K, with the film strained to the substrate. Indices are on the axes of each space group's standard setting. Each crystal was relaxed beforehand in r²SCAN+rVV10 in VASP. The learned potential PET-MAD ranked its faces and endings, and with D3 chose the arrangement, and but for magnetic metals and some other magnets set the film's thinning and inner displacements and each slab's far face, which DFT holds as they are. r²SCAN+rVV10 in our DFT code (PAW, 480 eV, dipole correction) relaxed up to 6 Å on each side of the interface, and the same atoms of each slab alone, for up to three pairs of endings. The values are those of the pair with the highest work of separation less the cost of its two cuts, which is the potential's less what the bare slabs gain in DFT. Band edges are those of the unstrained bulk crystals in HSE06, plus any spin–orbit shift from r²SCAN in VASP, lined up by the atoms' potentials in each slab's middle, and followed to the interface along any field there.", "check_against_measurements": {"summary": "The barriers were compared with published measurements on 249 pairs, whatever face was measured and with a pair's two barriers related by its measured gap, and were 0.45 eV off for electrons and 0.53 for holes (root mean square), with the largest misses on wide gaps. Their differences between two substrates under one metal beat predicting none, though for electrons only narrowly without the gaps of over 5 eV, but those between two metals on one substrate didn't: they were 0.44 eV off against 0.38, though 70% of those measured at 0.2 eV or more had the right sign. The works were compared with those of 62 pairs, mostly from liquid drops on ceramics or glass and then raised by 28% (the median by which the solid metals' calculated surface energies exceed their liquids' measured surface tensions), and were 0.76 J/m² too high on average, most of all on nitrides, SiC and diamond, and their differences were worse than predicting none (1.04 against 0.54 J/m²). The dipole is unchecked. Where two metals' barriers were calculated to differ by 0.65 eV or more, the measured difference was typically a third of that, so a ranking of metals is the calculation's, and may not hold in real contacts. The 25 electron barriers that were calculated at 0.6 eV or less, with 1.5 eV or more for holes, were 0.5 eV too low on average. About a fifth of the library was added after this comparison: most of its magnets, ordered alloys and semimetals, every crystal of over 24 atoms, and those with Pr, Nd or a noble gas. Eleven electron barriers with those metals, seven of them Cr's, were then 0.77 eV off, or 0.43 without Cr on BN, which was 2.2 eV too low. Three more were stopped unfinished.", "properties": {"electron barrier": {"bar": "missed, with an error in a change of substrate of 0.63 eV, against a bar of 0.40 and 1.31 for predicting no change", "least_change_taken_as_resolved": "0.65 eV"}, "hole barrier": {"bar": "missed, with an error in a change of substrate of 0.80 eV, against a bar of 0.40 and 1.71 for predicting no change", "least_change_taken_as_resolved": "0.8 eV"}}, "failed": {"a barrier's change between two metals on one substrate": "an error of 0.44 eV, against a bar of 0.40 and 0.38 for predicting no change", "work of separation": "an error in a change of 1.04 J/m², against a bar of 0.45 and 0.54 for predicting no change"}}, "known_limit": "Against measurements of liquid metals on crystals with a gap, this method's works of separation did worse than predicting no change. They are those of ideal, clean faces, and can be many times the measured ones, above all on diamond, SiC and nitrides.", "warnings": ["Nothing tests how far the two crystals would react in time, or whether this interface could be grown. Other faces, endings or oxygen contents can give very different values."], "caution": "Some of these results are doubtful; see the notes after them.", "substrate": {"formula": "Ca2SnO4", "space_group": "Pbam", "lattice_lengths_A": [5.748, 9.68, 3.268], "face": "(010)", "cells_in_the_ending": 1, "outer_planes_before_relaxing": "CaO, CaO at 1.3 Å, O at 2.6 Å", "on_the_relaxed_bare_face": "each element's outermost atom lies at a depth of 0.0 Å for O, 0.0 Å for Ca and 2.9 Å for Sn", "hse06_gap_eV": 4.47, "r2scan_rvv10_gap_without_spin_orbit_coupling_eV": 3.46, "spin_orbit_coupling_included": true, "bare_ionisation_energy_eV": 6.04, "bare_electron_affinity_eV": 1.57}, "film": {"formula": "Bi4Se3", "space_group": "R-3m", "lattice_lengths_A": [4.275, 4.275, 40.73], "face": "(0001)", "cells_in_the_ending": 1, "outer_planes_before_relaxing": "Bi, Bi at 1.7 Å", "on_the_relaxed_bare_face": "each element's outermost atom lies at a depth of 0.0 Å for Bi and 4.2 Å for Se", "note": "The lattice lengths are the unstrained crystal's, and the bare levels the strained film's.", "bare_work_function_eV": 4.5}, "fit": "7 cells of Bi₄Se₃(0001) on 6 of Ca₂SnO₄(010), with [5-4-10] along [103], in 112.7 Å² and 217 atoms; the film is strained by +1.6% and +0.1% in the plane and −1.4% along its normal", "values": {"electron_barrier_eV": 1.66, "hole_barrier_eV": 2.82, "work_of_separation_J_per_m2": 0.5, "shortest_distance_across_A": 2.36, "interface_dipole_eV": 1.28}, "standard_errors": {"electron_barrier_eV": 0.1, "hole_barrier_eV": 0.1, "interface_dipole_eV": 0.1}, "definitions": {"electron_barrier_eV": "The substrate's conduction edge less the Fermi level.", "hole_barrier_eV": "The Fermi level less the substrate's valence edge.", "work_of_separation_J_per_m2": "The energy to part the interface into two relaxed slabs, with the film still strained.", "shortest_distance_across_A": "The shortest distance between an atom of the substrate and one of the film.", "interface_dipole_eV": "How far joining raises the film's levels against the substrate's, from where a common vacuum level puts them.", "standard_errors": "Rough allowances for tied endings, a field in a slab, charge in r²SCAN's bands or a semimetal's gap on the k-mesh. They aren't statistical, and leave out the method's own error."}, "search": ["the learned potential PET-MAD, with D3's dispersion, relaxed 96 placings of 6 pairs of endings, and has a work of separation of 0.56 J/m² for this one", "Ca₂SnO₄ ends, before relaxing and in one cell of its face, in CaO, CaO at 1.3 Å, O at 2.6 Å", "Bi₄Se₃ ends, before relaxing and in one cell of its face, in Bi, Bi at 1.7 Å"], "other_endings": ["in the same DFT with Ca₂SnO₄ ending in CaO, O at 1.4 Å, Sn at 1.9 Å, O at 2.3 Å, which ranks 0.06 J/m² behind: electron barrier 2.04 eV, hole barrier 2.43 eV, dipole +0.93 eV and work of separation 0.44 J/m², with a bare ionisation energy of 6.01 eV for Ca₂SnO₄ and Bi–O nearest across (its joined cell's furthest atom, of Bi, moved 0.50 Å)", "in the same DFT with Bi₄Se₃ ending in Se, Bi at 1.5 Å, which ranks 0.08 J/m² behind: electron barrier 2.62 eV, hole barrier 1.86 eV, dipole +0.91 eV and work of separation 0.43 J/m², with a bare work function of 5.09 eV for Bi₄Se₃ and Se–O nearest across (its joined cell's furthest atom, of Ca, moved 0.34 Å)"], "bonding": "shortest distance across 2.36 Å (Bi–O, the film's atom first); contacts within 1.17 times their covalent radii and 0.7 Å of both atoms' shortest: Bi–O 1.8 per nm² at 2.36–2.43 Å, Bi–Ca 5.3 per nm² at 3.27–3.51 Å", "structure": {"cell_A": [[9.804, 5.748, 0.0], [-9.804, 5.748, 0.0], [0.0, 0.0, 44.8]], "symbols": "O Sn O Ca O O Ca O Sn O Ca O O Ca O Sn O Ca O O Ca O Sn O Ca O O Ca O Sn O Ca O O Ca O Sn O Ca O O Ca O Sn O Ca O O Ca O Sn O Ca O O Ca O Sn O Ca O O Ca O Sn O Ca O O Ca O Sn O Ca O O Ca O Sn O Ca O O Ca O Sn O Ca O O Ca O Sn O Ca O O Ca O Sn O Ca O O Ca O Sn O Ca O O Ca O Sn O Ca O O Ca O Sn O Ca O O Ca O Sn O Ca O O Ca O Sn O Ca O O Ca O Sn O Ca O O Ca O Sn O Ca O O Ca O Sn O Ca O O Ca O Sn O Ca O O Ca Se Bi Se Bi Se Bi Bi Se Bi Se Bi Se Bi Bi Se Bi Se Bi Se Bi Bi Se Bi Se Bi Se Bi Bi Se Bi Se Bi Se Bi Bi Se Bi Se Bi Se Bi Bi Se Bi Se Bi Se Bi Bi", "substrate_atoms": 168, "positions_from_the_learned_potential_A": [[-6.54, 6.83, 6.59], [-4.9, 5.71, 7.2], [3.27, 4.42, 7.57], [3.27, 2.47, 8.77], [-4.9, 6.54, 9.03], [4.9, 3.65, 10.04], [3.27, 5.34, 10.23], [-6.54, 7.32, 11.47], [-4.9, 8.62, 11.91], [3.27, 4.18, 12.39], [-6.54, 6.15, 13.67], [-4.9, 7.84, 13.78], [4.9, 4.96, 14.88], [3.27, 3.28, 14.99], [-6.54, 7.05, 16.28], [-4.9, 5.75, 16.75], [3.27, 4.44, 17.23], [3.27, 2.47, 18.51], [-4.9, 6.53, 18.62], [4.91, 3.66, 19.71], [3.27, 5.34, 19.82], [-6.53, 7.33, 21.12], [4.9, 2.9, 21.59], [3.27, 4.19, 22.01], [-6.48, 6.21, 23.3], [-4.91, 7.92, 23.49], [4.9, 5.05, 24.44], [3.25, 3.55, 24.54], [-3.27, 6.83, 6.59], [-1.63, 5.71, 7.2], [6.54, 4.42, 7.57], [-3.27, 8.22, 8.77], [-1.64, 6.54, 9.03], [-1.64, 9.4, 10.04], [6.53, 5.34, 10.23], [-3.27, 7.32, 11.47], [-1.63, 8.62, 11.91], [6.54, 4.18, 12.39], [-3.27, 6.15, 13.67], [-1.63, 7.84, 13.78], [8.17, 4.96, 14.88], [-3.27, 9.02, 14.99], [-3.27, 7.05, 16.28], [-1.63, 5.75, 16.75], [6.54, 4.44, 17.23], [-3.27, 8.22, 18.51], [-1.63, 6.53, 18.62], [-1.63, 9.41, 19.72], [6.54, 5.34, 19.82], [-3.27, 7.34, 21.12], [-1.64, 8.64, 21.59], [6.55, 4.21, 22.04], [-3.25, 6.21, 23.34], [-1.64, 7.96, 23.51], [8.15, 5.1, 24.65], [-3.33, 9.27, 24.53], [-0.0, 1.08, 6.59], [-8.17, 5.71, 7.2], [0.0, 4.42, 7.57], [-0.0, 2.47, 8.77], [-8.17, 6.54, 9.03], [1.63, 3.65, 10.04], [-0.0, 5.34, 10.23], [-0.0, 1.57, 11.47], [1.63, 2.87, 11.91], [-0.0, 4.18, 12.39], [-0.0, 0.4, 13.67], [1.63, 2.09, 13.78], [1.63, 4.96, 14.88], [-0.0, 3.28, 14.99], [-0.0, 1.31, 16.28], [-8.17, 5.75, 16.75], [-0.0, 4.44, 17.23], [-0.0, 2.47, 18.51], [-8.17, 6.53, 18.62], [1.63, 3.65, 19.71], [0.0, 5.34, 19.83], [0.01, 1.57, 21.12], [1.64, 2.89, 21.58], [0.0, 4.18, 22.02], [0.01, 0.48, 23.31], [1.64, 2.12, 23.49], [1.63, 5.04, 24.42], [-0.01, 3.56, 24.47], [-0.0, 6.83, 6.59], [1.63, 5.71, 7.2], [0.0, 10.17, 7.57], [-0.0, 8.22, 8.77], [1.63, 6.54, 9.03], [1.63, 9.4, 10.04], [-0.0, 11.09, 10.23], [-0.0, 7.32, 11.47], [1.63, 8.62, 11.91], [-0.0, 9.93, 12.39], [-0.0, 6.15, 13.67], [1.63, 7.84, 13.78], [-8.17, 4.96, 14.88], [-0.0, 9.02, 14.99], [-0.0, 7.05, 16.28], [1.63, 5.75, 16.75], [-0.0, 10.19, 17.23], [-0.0, 8.22, 18.51], [1.63, 6.53, 18.62], [1.62, 9.41, 19.72], [-0.0, 11.1, 19.82], [-0.0, 7.34, 21.13], [1.63, 8.64, 21.58], [-0.0, 9.97, 22.08], [-0.0, 6.2, 23.36], [1.63, 7.94, 23.5], [-8.16, 5.06, 24.62], [-0.01, 9.27, 24.49], [3.27, 6.83, 6.59], [4.9, 5.71, 7.2], [-6.54, 4.42, 7.57], [3.27, 8.22, 8.77], [4.9, 6.54, 9.03], [-4.9, 3.65, 10.04], [-6.54, 5.34, 10.23], [3.27, 7.32, 11.47], [4.9, 8.62, 11.91], [-6.54, 4.18, 12.39], [3.27, 6.15, 13.67], [4.9, 7.84, 13.78], [-4.9, 4.96, 14.88], [3.27, 9.02, 14.99], [3.27, 7.05, 16.28], [4.9, 5.75, 16.75], [-6.54, 4.44, 17.23], [3.27, 8.22, 18.51], [4.9, 6.53, 18.62], [-4.91, 3.67, 19.7], [-6.54, 5.35, 19.82], [3.26, 7.34, 21.11], [-4.91, 2.89, 21.57], [-6.55, 4.2, 22.03], [3.25, 6.19, 23.34], [4.91, 7.9, 23.46], [-4.91, 5.04, 24.42], [3.34, 9.25, 24.48], [6.54, 6.83, 6.59], [8.17, 5.71, 7.2], [-3.27, 4.42, 7.57], [-3.27, 2.47, 8.77], [8.17, 6.54, 9.03], [-1.64, 3.65, 10.04], [-3.27, 5.34, 10.23], [6.54, 7.32, 11.47], [-1.63, 2.87, 11.91], [-3.27, 4.18, 12.39], [6.54, 6.15, 13.67], [-1.63, 2.09, 13.78], [-1.63, 4.96, 14.88], [-3.27, 3.28, 14.99], [6.54, 7.05, 16.28], [8.17, 5.75, 16.75], [-3.27, 4.44, 17.23], [-3.27, 2.47, 18.51], [8.17, 6.53, 18.62], [-1.63, 3.66, 19.7], [-3.27, 5.35, 19.83], [6.53, 7.33, 21.1], [-1.63, 2.88, 21.57], [-3.27, 4.19, 22.01], [6.48, 6.2, 23.29], [-1.63, 2.11, 23.46], [-1.63, 5.04, 24.42], [-3.25, 3.54, 24.43], [-0.59, 7.95, 38.21], [-2.45, 9.6, 36.77], [5.49, 5.51, 34.89], [5.03, 3.05, 33.09], [-2.43, 9.65, 31.6], [5.71, 5.69, 28.67], [-0.56, 7.86, 27.39], [5.01, 3.02, 38.21], [3.15, 4.67, 36.77], [1.29, 6.33, 34.89], [0.82, 3.87, 33.09], [3.19, 4.72, 31.59], [1.42, 6.38, 29.06], [4.98, 2.98, 27.55], [-3.39, 4.66, 38.21], [-5.25, 6.31, 36.77], [2.69, 2.22, 34.89], [-7.58, 5.52, 33.09], [-5.22, 6.32, 31.61], [2.69, 2.14, 29.28], [-3.33, 4.75, 27.44], [0.81, 3.84, 38.21], [-1.05, 5.49, 36.77], [-2.91, 7.15, 34.89], [-3.38, 4.7, 33.09], [-1.02, 5.51, 31.59], [-2.87, 7.16, 29.18], [0.8, 3.79, 27.66], [-7.59, 5.49, 38.21], [0.35, 1.39, 36.77], [-1.51, 3.04, 34.89], [7.83, 6.34, 33.09], [0.37, 1.41, 31.62], [-1.65, 2.9, 29.11], [-7.59, 5.79, 26.78], [3.61, 7.13, 38.21], [1.75, 8.78, 36.77], [-0.11, 10.43, 34.89], [-0.58, 7.98, 33.09], [1.75, 8.83, 31.61], [-0.08, 10.66, 28.54], [3.57, 6.99, 27.05], [7.81, 6.31, 38.21], [5.95, 7.96, 36.77], [-5.71, 3.86, 34.89], [3.63, 7.16, 33.09], [5.93, 8.0, 31.61], [-5.97, 3.9, 28.59], [7.89, 6.34, 26.64]], "relaxed_positions_A": [[-6.54, 6.83, 6.59], [-4.9, 5.71, 7.2], [3.27, 4.42, 7.57], [3.27, 2.47, 8.77], [-4.9, 6.54, 9.03], [4.9, 3.65, 10.04], [3.27, 5.34, 10.23], [-6.54, 7.32, 11.47], [-4.9, 8.62, 11.91], [3.27, 4.18, 12.39], [-6.54, 6.15, 13.67], [-4.9, 7.84, 13.78], [4.9, 4.96, 14.88], [3.27, 3.28, 14.99], [-6.54, 7.05, 16.28], [-4.9, 5.75, 16.75], [3.27, 4.44, 17.23], [3.27, 2.47, 18.51], [-4.9, 6.53, 18.62], [4.91, 3.66, 19.71], [3.27, 5.34, 19.83], [-6.53, 7.32, 21.12], [4.9, 2.89, 21.59], [3.27, 4.18, 22.01], [-6.49, 6.19, 23.31], [-4.91, 7.9, 23.49], [4.9, 5.03, 24.43], [3.25, 3.53, 24.57], [-3.27, 6.83, 6.59], [-1.63, 5.71, 7.2], [6.54, 4.42, 7.57], [-3.27, 8.22, 8.77], [-1.64, 6.54, 9.03], [-1.64, 9.4, 10.04], [6.53, 5.34, 10.23], [-3.27, 7.32, 11.47], [-1.63, 8.62, 11.91], [6.54, 4.18, 12.39], [-3.27, 6.15, 13.67], [-1.63, 7.84, 13.78], [8.17, 4.96, 14.88], [-3.27, 9.02, 14.99], [-3.27, 7.05, 16.28], [-1.63, 5.75, 16.75], [6.54, 4.44, 17.23], [-3.27, 8.22, 18.51], [-1.63, 6.53, 18.62], [-1.63, 9.41, 19.71], [6.54, 5.34, 19.82], [-3.27, 7.33, 21.12], [-1.64, 8.63, 21.59], [6.55, 4.2, 22.04], [-3.26, 6.19, 23.34], [-1.65, 7.94, 23.5], [8.15, 5.09, 24.65], [-3.33, 9.25, 24.55], [-0.0, 1.08, 6.59], [-8.17, 5.71, 7.2], [0.0, 4.42, 7.57], [-0.0, 2.47, 8.77], [-8.17, 6.54, 9.03], [1.63, 3.65, 10.04], [-0.0, 5.34, 10.23], [0.0, 1.57, 11.47], [1.63, 2.87, 11.91], [0.0, 4.18, 12.39], [0.0, 0.4, 13.67], [1.63, 2.09, 13.78], [1.63, 4.96, 14.88], [0.0, 3.28, 14.99], [0.0, 1.31, 16.28], [-8.17, 5.75, 16.75], [0.0, 4.44, 17.23], [0.0, 2.47, 18.51], [-8.17, 6.53, 18.62], [1.63, 3.65, 19.71], [0.0, 5.34, 19.83], [0.01, 1.57, 21.12], [1.64, 2.89, 21.59], [-0.0, 4.17, 22.01], [0.01, 0.47, 23.32], [1.64, 2.12, 23.49], [1.63, 5.03, 24.4], [-0.01, 3.54, 24.49], [-0.0, 6.83, 6.59], [1.63, 5.71, 7.2], [0.0, 10.17, 7.57], [-0.0, 8.22, 8.77], [1.63, 6.54, 9.03], [1.63, 9.4, 10.04], [-0.0, 11.09, 10.23], [0.0, 7.32, 11.47], [1.63, 8.62, 11.91], [0.0, 9.93, 12.39], [0.0, 6.15, 13.67], [1.63, 7.84, 13.78], [-8.17, 4.96, 14.88], [0.0, 9.02, 14.99], [0.0, 7.05, 16.28], [1.63, 5.75, 16.75], [0.0, 10.19, 17.23], [0.0, 8.22, 18.51], [1.63, 6.53, 18.62], [1.62, 9.41, 19.71], [-0.0, 11.1, 19.83], [-0.01, 7.34, 21.13], [1.63, 8.63, 21.58], [-0.01, 9.96, 22.08], [-0.0, 6.19, 23.36], [1.63, 7.93, 23.49], [-8.15, 5.04, 24.59], [-0.0, 9.26, 24.5], [3.27, 6.83, 6.59], [4.9, 5.71, 7.2], [-6.54, 4.42, 7.57], [3.27, 8.22, 8.77], [4.9, 6.54, 9.03], [-4.9, 3.65, 10.04], [-6.54, 5.34, 10.23], [3.27, 7.32, 11.47], [4.9, 8.62, 11.91], [-6.54, 4.18, 12.39], [3.27, 6.15, 13.67], [4.9, 7.84, 13.78], [-4.9, 4.96, 14.88], [3.27, 9.02, 14.99], [3.27, 7.05, 16.28], [4.9, 5.75, 16.75], [-6.54, 4.44, 17.23], [3.27, 8.22, 18.51], [4.9, 6.53, 18.62], [-4.91, 3.66, 19.7], [-6.54, 5.35, 19.83], [3.26, 7.33, 21.11], [-4.91, 2.89, 21.57], [-6.55, 4.19, 22.03], [3.25, 6.17, 23.34], [4.91, 7.89, 23.45], [-4.91, 5.02, 24.41], [3.32, 9.23, 24.5], [6.54, 6.83, 6.59], [8.17, 5.71, 7.2], [-3.27, 4.42, 7.57], [-3.27, 2.47, 8.77], [8.17, 6.54, 9.03], [-1.64, 3.65, 10.04], [-3.27, 5.34, 10.23], [6.54, 7.32, 11.47], [-1.63, 2.87, 11.91], [-3.27, 4.18, 12.39], [6.54, 6.15, 13.67], [-1.63, 2.09, 13.78], [-1.63, 4.96, 14.88], [-3.27, 3.28, 14.99], [6.54, 7.05, 16.28], [8.17, 5.75, 16.75], [-3.27, 4.44, 17.23], [-3.27, 2.47, 18.51], [8.17, 6.53, 18.62], [-1.63, 3.65, 19.7], [-3.27, 5.35, 19.83], [6.53, 7.32, 21.09], [-1.63, 2.88, 21.57], [-3.27, 4.18, 22.01], [6.49, 6.18, 23.29], [-1.63, 2.1, 23.46], [-1.64, 5.02, 24.4], [-3.25, 3.52, 24.46], [-0.59, 7.93, 38.16], [-2.45, 9.58, 36.72], [5.49, 5.49, 34.84], [5.03, 3.04, 33.04], [-2.42, 9.63, 31.53], [5.75, 5.72, 28.73], [-0.57, 7.85, 27.41], [5.01, 3.01, 38.16], [3.15, 4.65, 36.72], [1.29, 6.31, 34.84], [0.83, 3.86, 33.04], [3.19, 4.68, 31.53], [1.41, 6.38, 29.12], [4.98, 3.0, 27.58], [-3.39, 4.65, 38.16], [-5.25, 6.3, 36.72], [2.69, 2.21, 34.84], [-7.58, 5.5, 33.04], [-5.21, 6.3, 31.55], [2.68, 2.12, 29.3], [-3.29, 4.74, 27.48], [0.81, 3.83, 38.16], [-1.05, 5.48, 36.72], [-2.91, 7.13, 34.84], [-3.38, 4.68, 33.04], [-1.03, 5.47, 31.52], [-2.87, 7.18, 29.23], [0.81, 3.79, 27.68], [-7.59, 5.47, 38.16], [0.35, 1.37, 36.72], [-1.51, 3.03, 34.84], [7.83, 6.32, 33.04], [0.36, 1.38, 31.56], [-1.64, 2.88, 29.17], [-7.56, 5.82, 26.81], [3.61, 7.11, 38.16], [1.75, 8.76, 36.72], [-0.11, 10.42, 34.84], [-0.57, 7.96, 33.04], [1.75, 8.8, 31.54], [-0.07, 10.67, 28.55], [3.59, 7.05, 27.14], [7.82, 6.29, 38.16], [5.95, 7.94, 36.72], [-5.71, 3.85, 34.84], [3.63, 7.14, 33.04], [5.92, 7.97, 31.55], [-5.93, 3.97, 28.7], [7.9, 6.36, 26.63]], "largest_force_eV_per_A": 0.077}, "notes_on_the_results": {"warnings": ["Bi₄Se₃ has few states at its Fermi level, which its faces, strain or doping can therefore move, and it's calculated without spin–orbit coupling. On this k-mesh its slab shows a gap of 0.20 eV, within which that level is unsure, and the standard errors allow half of it."]}, "run_times": ["structure search with the learned potential PET-MAD and D3 (217 atoms): 899 s on 16 vCPUs (AMD EPYC).", "r²SCAN+rVV10 potentials and edges of a bulk crystal in our DFT code (14 atoms): 17 s on 16 vCPUs (Intel Xeon).", "HSE06 band edges of a bulk crystal in our DFT code (14 atoms): 13 s on 16 vCPUs (AMD EPYC).", "r²SCAN+rVV10 relaxation of a slab in our DFT code, 7 runs (49 to 217 atoms): 27 to 1,221 s each on 16 vCPUs (AMD EPYC, Intel Xeon).", "r²SCAN+rVV10 single point of a slab in our DFT code, 3 runs (217 atoms): 436 to 716 s each on 60 vCPUs (AMD EPYC, Intel Xeon).", "r²SCAN+rVV10 single point of a slab in our DFT code, 4 runs (49 to 168 atoms): 36 to 342 s each on 16 vCPUs (AMD EPYC)."]}